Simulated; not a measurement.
{"series": "Thermal ALD on θ-CuAl₂(001) from [Cu(iPr-amd)]2", "what_changes": "the co-reactant", "about": "These values are gathered from the members' own records, and the series may have further members that aren't given here. A pair of members is compared in the methods that have both. The methods disagree on it if two put it in opposite orders, each by more than any stated margin, and it's otherwise too close to tell if one is within that margin. Signs are counted likewise. A percentage is null where the mean size is within the margin. Agreement between methods doesn't show that they're right.", "quantities": [{"quantity": "the width of the film's window of self-limited growth up to 400 °C, in K (25 for each temperature in it)", "methods_and_checks": ["Our own mean-field simulations of thermal ALD on one face of the film, every 25 °C from 50 to 650 °C, with rate constants from plane-wave DFT: rev-vdW-DF2's structures and vibrations, and each functional's single points. Doses are 10 Pa of the precursor for 2 s and 100 Pa of each co-reactant for 10 s. optB88-vdW is close kin to rev-vdW-DF2, and RPBE has no dispersion, which can give a molecule a false barrier to landing. The model has only the film's own surface and buries free carbon only where a quantity says so, so it can miss the decomposition that ends a real window. It assumes that by-products never return, so that an uphill cycle can run, that a dose of Si or B limits itself, and that just one layer of a compound film can react in a cycle, and mixes freely. It also assumes that H and a co-reactant's own species don't crowd the precursor's, though in DFT's layers they do. Many windows rest on that, so a note gives rev-vdW-DF2's value with shared crowding where it differs. Each cycle has its own list of steps, whose choice can change a carbon-bearing precursor's growth hundreds of times, and decide whether there is any. A full layer can jam, since a step's products need their whole size in it, which can give a false lack of growth. Growth can be very sensitive to those sizes: making one residue 7% smaller cut one cycle's a hundredfold, and giving fragments that differ only in H their own sizes, in place of one, moved some onsets by over 200 K, in several functionals alike. Growth counts as the film's where it's near its composition, the precursor doesn't go on depositing with its residues, and no one foreign solid stays favoured, with over one atom a nm² of its foreign elements on the face, through all the doses (in unlimited growth, the precursor's) of the last cycle, or of most of the last ones where they swing. One usually is after some dose, so a real film may be impure. Growth doesn't count as self-limited where a longer dose of the precursor, or of a co-reactant with Al or Zn, was found to raise the deposit steeply, to several layers. All four functionals put every checked deposition from a halide, a carbonyl or RuO4 too far uphill, by about half of its enthalpy's mean size, so a lack of growth, or etching, may be false even where they agree. This model missed our pass mark against published processes (70% of each outcome right, and temperatures within 50 K, better than guessing their median and 75% in order). So did an earlier version, whose cases guided its changes. It ran at its own doses, on flat faces, and is fitted to no case, but wasn't built blind to any. Growth counted, self-limited or not, at any temperature that the paper tried, unless one foreign solid stayed favoured. The figures are rev-vdW-DF2's. Its new cases are too few for a pass. Of 6 processes that grew the metal, it grew it in 3, but all of those are just old cases with one more dose. In 6 that grew an oxide or a nitride, it grew no metal, but nothing else either. For 7 precursors, its temperatures of decomposition were a mean 219 K from the published ones (42% of the absolute temperature; +162 K with its sign), or 120 K (23%; +40 K) if their carbon can become graphite, against 85 K for guessing their median. Many of the published ones are only upper bounds, and one is disputed. On the old cases, which are no test of the changes, it grew the metal in 19 of the 24 that did (RPBE in 4, and rev-vdW-DF2 in 2 if every adsorbate crowds every other), and wrongly in 3 of the 11 that didn't. It was off by 78 K (16%; +58 K) in 18 lowest reported temperatures of growth, against 47 K for guessing, and by 267 K (50%; +255 K) in 8 of decomposition, or 126 K (24%; +37 K) with graphite, against 86 K. Temperatures outside 50 to 650 °C count as those ends, and without graphite 9 of the 15 precursors didn't decompose below 650 °C. Most of the processes that grew the metal burn the ligands of Ru, Rh or Ir, and none confirms the model's growth from a chloride, or of a silicide or an aluminide. The model also missed our pass mark on published processes for Co, Cu, Ni, Pt, W and four nitrides, with no silicide or aluminide among them. They were listed beforehand, but the model was then changed after runs on closely related cycles, and a few weren't calculated. In rev-vdW-DF2 it grew the metal in 13 of 15 that did (7 if every adsorbate crowds every other, and 4 in RPBE), though two of those were only a Cu precursor's own decomposition. The count stayed at 13 until more of nitrogen's steps were added, which made it 14, but that came after these results had been seen, so the gain is no test. It grew the metal in just 2 of 12 more that had been set aside as poorer tests. It grew a conducting nitride in 2 of 10 that did, and only from 450 °C. Of 28 that gave an oxide, another nitride or nothing, it wrongly grew the conductor in 11 (4 with that crowding), and nothing in 14. With O₂ or O₃ as the only co-reactant, all 12 processes of Co, Cu, Ni and W really gave oxides, but it gave the metal in 7. It was off by a mean 122 K (23% of the absolute temperature; +89 K with its sign) in 11 lowest reported temperatures of growth, most of all on the nitrides, against 79 K for guessing their median. In 11 temperatures of decomposition, many only bounds and none on Cu or Ni, it was off by 264 K (51%; +264 K), or 135 K (26%; +84 K) with graphite, against 66 K. Those figures count as 650 °C the 2 that didn't grow below that, and the 7 that didn't decompose (1 with graphite)."], "members": [{"member": "Al(C2H5)3", "note": "As the precursor lands, a ligand already lets go of much of its hold on the metal, so its binding includes that, and its first barriers aren't those of the whole molecule. Whether a search finds such a form is partly chance, and can make similar precursors' binding differ by over 2 eV. The precursor's carbon has no sink in the model's main runs, so any that stays shuts the face, and limits the growth by assumption. A lack of deposition by the precursor alone, or a window's upper end, is therefore no sign that it's stable. In the other limit, if its carbon can also become graphite with no barrier, which may be too easy, the precursor alone still stops up to 650 °C in rev-vdW-DF2. Other residues, or fragments that don't reach bare C, can still shut the face, so that is no sign of stability either. At 275 °C in optB88-vdW the cycles don't settle, but swing, and their mean is given. Such swings need the model's uniform layer, and may not be real. Near or below the simulated amounts of N*, DFT's layers rebuild the face or react, so their saturation is unsure, and a real face may go on reacting.", "rev-vdW-DF2": 0.0, "r²SCAN+rVV10": 0.0, "optB88-vdW": 0.0, "RPBE": 0.0}, {"member": "Al(CH3)2Cl and then H2", "note": "As the precursor lands, a ligand already lets go of much of its hold on the metal, so its binding includes that, and its first barriers aren't those of the whole molecule. Whether a search finds such a form is partly chance, and can make similar precursors' binding differ by over 2 eV. The precursor's carbon has no sink in the model's main runs, so any that stays shuts the face, and limits the growth by assumption. A lack of deposition by the precursor alone, or a window's upper end, is therefore no sign that it's stable. In the other limit, if its carbon can also become graphite with no barrier, which may be too easy, the precursor alone still stops up to 650 °C in rev-vdW-DF2. Other residues, or fragments that don't reach bare C, can still shut the face, so that is no sign of stability either. Near or below the simulated amounts of N*, DFT's layers rebuild the face or react, so their saturation is unsure, and a real face may go on reacting.", "rev-vdW-DF2": 0.0, "r²SCAN+rVV10": 0.0, "optB88-vdW": 0.0, "RPBE": 0.0}, {"member": "Al(CH3)3", "note": "As the precursor lands, a ligand already lets go of much of its hold on the metal, so its binding includes that, and its first barriers aren't those of the whole molecule. Whether a search finds such a form is partly chance, and can make similar precursors' binding differ by over 2 eV. The precursor's carbon has no sink in the model's main runs, so any that stays shuts the face, and limits the growth by assumption. A lack of deposition by the precursor alone, or a window's upper end, is therefore no sign that it's stable. In the other limit, if its carbon can also become graphite with no barrier, which may be too easy, the precursor alone still stops up to 650 °C in rev-vdW-DF2. Other residues, or fragments that don't reach bare C, can still shut the face, so that is no sign of stability either. Near or below the simulated amounts of N*, DFT's layers rebuild the face or react, so their saturation is unsure, and a real face may go on reacting.", "rev-vdW-DF2": 0.0, "r²SCAN+rVV10": 0.0, "optB88-vdW": 0.0, "RPBE": 0.0}, {"member": "Al(CH3)3 and then H2", "note": "As the precursor lands, a ligand already lets go of much of its hold on the metal, so its binding includes that, and its first barriers aren't those of the whole molecule. Whether a search finds such a form is partly chance, and can make similar precursors' binding differ by over 2 eV. The precursor's carbon has no sink in the model's main runs, so any that stays shuts the face, and limits the growth by assumption. A lack of deposition by the precursor alone, or a window's upper end, is therefore no sign that it's stable. In the other limit, if its carbon can also become graphite with no barrier, which may be too easy, the precursor alone still stops up to 650 °C in rev-vdW-DF2. Other residues, or fragments that don't reach bare C, can still shut the face, so that is no sign of stability either. Near or below the simulated amounts of N*, DFT's layers rebuild the face or react, so their saturation is unsure, and a real face may go on reacting.", "rev-vdW-DF2": 0.0, "r²SCAN+rVV10": 0.0, "optB88-vdW": 0.0, "RPBE": 0.0}, {"member": "Al(CH3CH(CH2)CH3)3", "note": "As the precursor lands, a ligand already lets go of much of its hold on the metal, so its binding includes that, and its first barriers aren't those of the whole molecule. Whether a search finds such a form is partly chance, and can make similar precursors' binding differ by over 2 eV. The precursor's carbon has no sink in the model's main runs, so any that stays shuts the face, and limits the growth by assumption. A lack of deposition by the precursor alone, or a window's upper end, is therefore no sign that it's stable. In the other limit, if its carbon can also become graphite with no barrier, which may be too easy, the precursor alone still stops up to 650 °C in rev-vdW-DF2. Other residues, or fragments that don't reach bare C, can still shut the face, so that is no sign of stability either. At 225 to 250 °C in rev-vdW-DF2; 200 to 250 °C in optB88-vdW the cycles don't settle, but swing, and their mean is given. Such swings need the model's uniform layer, and may not be real. Near or below the simulated amounts of N*, DFT's layers rebuild the face or react, so their saturation is unsure, and a real face may go on reacting.", "rev-vdW-DF2": 0.0, "r²SCAN+rVV10": 0.0, "optB88-vdW": 0.0, "RPBE": 0.0}, {"member": "Al(N(CH3)2)3 and then H2", "note": "At 550 to 600 °C in rev-vdW-DF2; 625 to 650 °C in r²SCAN+rVV10; 575 to 625 °C in optB88-vdW; 550 to 600 °C in RPBE the deposit rises in step with the precursor's dose, though the precursor alone deposits almost nothing. That run has only the shared steps, and may crowd the precursor's own O, N or Si differently, so either result may be false. As the precursor lands, a ligand already lets go of much of its hold on the metal, so its binding includes that, and its first barriers aren't those of the whole molecule. Whether a search finds such a form is partly chance, and can make similar precursors' binding differ by over 2 eV. The precursor's carbon has no sink in the model's main runs, so any that stays shuts the face, and limits the growth by assumption. A lack of deposition by the precursor alone, or a window's upper end, is therefore no sign that it's stable. In the other limit, if its carbon can also become graphite with no barrier, which may be too easy, the precursor alone still stops up to 650 °C in rev-vdW-DF2. Other residues, or fragments that don't reach bare C, can still shut the face, so that is no sign of stability either. At 200 °C in rev-vdW-DF2; 200 °C in optB88-vdW the cycles don't settle, but swing, and their mean is given. Such swings need the model's uniform layer, and may not be real. Near or below the simulated amounts of Cu*, CH* and N*, DFT's layers rebuild the face or react, so their saturation is unsure, and a real face may go on reacting.", "rev-vdW-DF2": 0.0, "r²SCAN+rVV10": 0.0, "optB88-vdW": 0.0, "RPBE": 0.0}, {"member": "AlCl3 and then H2", "note": "As the precursor lands, a ligand already lets go of much of its hold on the metal, so its binding includes that, and its first barriers aren't those of the whole molecule. Whether a search finds such a form is partly chance, and can make similar precursors' binding differ by over 2 eV. The precursor's carbon has no sink in the model's main runs, so any that stays shuts the face, and limits the growth by assumption. A lack of deposition by the precursor alone, or a window's upper end, is therefore no sign that it's stable. In the other limit, if its carbon can also become graphite with no barrier, which may be too easy, the precursor alone still stops up to 650 °C in rev-vdW-DF2. Other residues, or fragments that don't reach bare C, can still shut the face, so that is no sign of stability either. At 200 °C in RPBE the cycles don't settle, but swing, and their mean is given. Such swings need the model's uniform layer, and may not be real. Near or below the simulated amounts of Cu* and N*, DFT's layers rebuild the face or react, so their saturation is unsure, and a real face may go on reacting.", "rev-vdW-DF2": 0.0, "r²SCAN+rVV10": 0.0, "optB88-vdW": 0.0, "RPBE": 0.0}, {"member": "AlH(CH3)2", "note": "As the precursor lands, a ligand already lets go of much of its hold on the metal, so its binding includes that, and its first barriers aren't those of the whole molecule. Whether a search finds such a form is partly chance, and can make similar precursors' binding differ by over 2 eV. The precursor's carbon has no sink in the model's main runs, so any that stays shuts the face, and limits the growth by assumption. A lack of deposition by the precursor alone, or a window's upper end, is therefore no sign that it's stable. In the other limit, if its carbon can also become graphite with no barrier, which may be too easy, the precursor alone still stops up to 650 °C in rev-vdW-DF2. Other residues, or fragments that don't reach bare C, can still shut the face, so that is no sign of stability either. Near or below the simulated amounts of CH* and N*, DFT's layers rebuild the face or react, so their saturation is unsure, and a real face may go on reacting.", "rev-vdW-DF2": 0.0, "r²SCAN+rVV10": 0.0, "optB88-vdW": 0.0, "RPBE": 0.0}, {"member": "AlH3(N(CH3)3)", "note": "As the precursor lands, a ligand already lets go of much of its hold on the metal, so its binding includes that, and its first barriers aren't those of the whole molecule. Whether a search finds such a form is partly chance, and can make similar precursors' binding differ by over 2 eV. The precursor's carbon has no sink in the model's main runs, so any that stays shuts the face, and limits the growth by assumption. A lack of deposition by the precursor alone, or a window's upper end, is therefore no sign that it's stable. In the other limit, if its carbon can also become graphite with no barrier, which may be too easy, the precursor alone still stops up to 650 °C in rev-vdW-DF2. Other residues, or fragments that don't reach bare C, can still shut the face, so that is no sign of stability either. Near or below the simulated amounts of Cu* and N*, DFT's layers rebuild the face or react, so their saturation is unsure, and a real face may go on reacting.", "rev-vdW-DF2": 0.0, "r²SCAN+rVV10": 0.0, "optB88-vdW": 0.0, "RPBE": 0.0}, {"member": "AlI3 and then H2", "note": "As the precursor lands, a ligand already lets go of much of its hold on the metal, so its binding includes that, and its first barriers aren't those of the whole molecule. Whether a search finds such a form is partly chance, and can make similar precursors' binding differ by over 2 eV. The precursor's carbon has no sink in the model's main runs, so any that stays shuts the face, and limits the growth by assumption. A lack of deposition by the precursor alone, or a window's upper end, is therefore no sign that it's stable. In the other limit, if its carbon can also become graphite with no barrier, which may be too easy, the precursor alone still stops up to 650 °C in rev-vdW-DF2. Other residues, or fragments that don't reach bare C, can still shut the face, so that is no sign of stability either. Up to 400 °C the film is etched as CuI in only some functionals (350 to 400 °C in RPBE), so that may be their error. At 350 °C that gas's vapour pressure is about 1e-5 Pa in rev-vdW-DF2, 1e-9 Pa in r²SCAN+rVV10, 1e-6 Pa in optB88-vdW and 1e2 Pa in RPBE. Near or below the simulated amounts of Cu* and N*, DFT's layers rebuild the face or react, so their saturation is unsure, and a real face may go on reacting.", "rev-vdW-DF2": 0.0, "r²SCAN+rVV10": 0.0, "optB88-vdW": 0.0, "RPBE": 0.0}], "agreement": {"margin": 25.0, "all methods but RPBE": {"on_each_member's_sign": {"agree": 0, "disagree": 0, "too_close_to_tell": 10}, "on_each_pair's_order": {"agree": 0, "disagree": 0, "too_close_to_tell": 45}}, "all methods": {"on_each_member's_sign": {"agree": 0, "disagree": 0, "too_close_to_tell": 10}, "on_each_pair's_order": {"agree": 0, "disagree": 0, "too_close_to_tell": 45}}, "r²SCAN+rVV10 against rev-vdW-DF2": {"on_each_member's_sign": {"agree": 0, "disagree": 0, "too_close_to_tell": 10}, "on_each_pair's_order": {"agree": 0, "disagree": 0, "too_close_to_tell": 45}, "mean_difference": 0.0, "mean_absolute_difference_as_percent_of_the_mean_size": null, "mean_absolute_difference_in_changes_between_members_as_percent_of_their_mean_size": null}, "optB88-vdW against rev-vdW-DF2": {"on_each_member's_sign": {"agree": 0, "disagree": 0, "too_close_to_tell": 10}, "on_each_pair's_order": {"agree": 0, "disagree": 0, "too_close_to_tell": 45}, "mean_difference": 0.0, "mean_absolute_difference_as_percent_of_the_mean_size": null, "mean_absolute_difference_in_changes_between_members_as_percent_of_their_mean_size": null}, "RPBE against rev-vdW-DF2": {"on_each_member's_sign": {"agree": 0, "disagree": 0, "too_close_to_tell": 10}, "on_each_pair's_order": {"agree": 0, "disagree": 0, "too_close_to_tell": 45}, "mean_difference": 0.0, "mean_absolute_difference_as_percent_of_the_mean_size": null, "mean_absolute_difference_in_changes_between_members_as_percent_of_their_mean_size": null}}}]}